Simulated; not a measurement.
{"series": "Reactions with HCOOH in the gas: protolysis, by its H–HCOO, at a precursor's acac", "what_changes": "the precursor, which may be a fragment of one or the product of its earlier exchanges, and may never have been made", "about": "These values are gathered from the members' own records, and the series may have further members that aren't given here. A pair of members is compared in the methods that have both. The methods disagree on it if two put it in opposite orders, each by more than any stated margin, and it's otherwise too close to tell if one is within that margin. Signs are counted likewise. A percentage is null where the mean size is within the margin. Agreement between methods doesn't show that they're right.", "quantities": [{"quantity": "the reaction's enthalpy at 298 K, in kJ/mol", "methods_and_checks": ["Single points in def2-TZVPD in PySCF, on ωB97X-D3(BJ) structures (or in a few cases ωB97X-V's) that the learned potential OrbMol-v2 proposed, with harmonic thermal terms. Each is one reaction of free molecules in the gas, which was listed by rule, and the pair may react faster in another way. Against measurements on small molecules, ωB97M-V missed three of our five marks. Its reaction enthalpies are off by 7 kJ/mol on average (8%) in 27 cases with no transition metal, which passed, and by 20 (24%) in 14 with one, which missed. Its 16 rates of abstraction are off threefold on average, which passed. Its 12 other rates are off twentyfold, and their changes between like cases by 106%, which missed. The worst are its only two of transition metals: Ti(NMe2)4 with NH3 is ten million times too slow, for no known reason, and Fe(CO)4 with H2, which changes spin, 20,000 times too fast. Its 20 activation energies are off by 7 kJ/mol (42%), which missed. In that order CCSD(T), which lacks that Ti case, is off by 6%, 16%, elevenfold, eightfold and 21%. Four more cases have no calculated rate. Nearly all the rates are of silanes and germanes, and none is of Mo, W, Ru, Rh or Ir, nor of an exchange between centres, a silylation, an addition to an oxo or a transfer of O."], "members": [{"member": "Co(acac)2 + HCOOH → Co(HCOO)(acac) + Hacac (acac is acetylacetonate, C5H7O2) (Co(acac)2 as a quartet) (Co(HCOO)(acac) as a quartet)", "note": "Its own record has doubts.", "ωB97M-V": 35.3, "PW6B95-D3(BJ)": 36.1, "PBE0-D3(BJ)": 36.0, "r²SCAN-D4": 39.0}, {"member": "Cu(P(CH3)3)(acac) + HCOOH → Cu(P(CH3)3)(HCOO) + Hacac (acac is acetylacetonate, C5H7O2)", "ωB97M-V": 7.1, "PW6B95-D3(BJ)": 5.6, "PBE0-D3(BJ)": 5.7, "r²SCAN-D4": 11.8}, {"member": "Cu(acac)2 + HCOOH → Cu(HCOO)(acac) + Hacac (acac is acetylacetonate, C5H7O2)", "note": "Its own record has doubts.", "ωB97M-V": 20.0, "PW6B95-D3(BJ)": 18.7, "PBE0-D3(BJ)": 17.8, "r²SCAN-D4": 19.1}, {"member": "Ir(acac)(CO)2 + HCOOH → Ir(HCOO)(CO)2 + Hacac (acac is acetylacetonate, C5H7O2)", "note": "Its own record has doubts.", "ωB97M-V": 48.8, "PW6B95-D3(BJ)": 49.7, "PBE0-D3(BJ)": 50.5, "r²SCAN-D4": 50.3}, {"member": "Ir(acac)(cod) + HCOOH → Ir(HCOO)(cod) + Hacac (acac is acetylacetonate, C5H7O2) (cod is 1,5-cyclooctadiene, C8H12)", "note": "Its own record has doubts.", "ωB97M-V": 49.9, "PBE0-D3(BJ)": 48.5, "r²SCAN-D4": 48.6}, {"member": "MoO2(acac)2 + HCOOH → MoO2(HCOO)(acac) + Hacac (acac is acetylacetonate, C5H7O2)", "note": "Its own record has doubts.", "ωB97M-V": 21.3, "PW6B95-D3(BJ)": 22.6, "PBE0-D3(BJ)": 19.2, "r²SCAN-D4": 19.8}, {"member": "Ni(acac)2 + HCOOH → Ni(HCOO)(acac) + Hacac (acac is acetylacetonate, C5H7O2) (Ni(acac)2 as a triplet) (Ni(HCOO)(acac) as a triplet)", "note": "Its own record has doubts.", "ωB97M-V": 30.6, "PW6B95-D3(BJ)": 29.9, "PBE0-D3(BJ)": 30.1, "r²SCAN-D4": 31.9}, {"member": "Pt(acac)2 + HCOOH → Pt(HCOO)(acac) + Hacac (acac is acetylacetonate, C5H7O2)", "note": "Its own record has doubts.", "ωB97M-V": 56.1, "PBE0-D3(BJ)": 58.4, "r²SCAN-D4": 58.6}, {"member": "Rh(C2H4)2(acac) + HCOOH → Rh(C2H4)2(HCOO) + Hacac (acac is acetylacetonate, C5H7O2)", "ωB97M-V": 44.6, "PW6B95-D3(BJ)": 44.1, "PBE0-D3(BJ)": 43.1, "r²SCAN-D4": 44.1}, {"member": "Rh(acac)(cod) + HCOOH → Rh(HCOO)(cod) + Hacac (acac is acetylacetonate, C5H7O2) (cod is 1,5-cyclooctadiene, C8H12)", "note": "Its own record has doubts.", "ωB97M-V": 39.6, "PW6B95-D3(BJ)": 37.9, "PBE0-D3(BJ)": 38.0, "r²SCAN-D4": 39.2}, {"member": "Ru(acac)2(CO)2 + HCOOH → Ru(HCOO)(acac)(CO)2 + Hacac (acac is acetylacetonate, C5H7O2)", "ωB97M-V": 34.9, "PW6B95-D3(BJ)": 32.8, "PBE0-D3(BJ)": 33.7, "r²SCAN-D4": 33.7}], "agreement": {"margin": 4.0, "all methods": {"on_each_member's_sign": {"agree": 11, "disagree": 0}, "on_each_pair's_order": {"agree": 50, "disagree": 0, "too_close_to_tell": 5}}, "PBE0-D3(BJ) against ωB97M-V": {"on_each_member's_sign": {"agree": 11, "disagree": 0}, "on_each_pair's_order": {"agree": 50, "disagree": 0, "too_close_to_tell": 5}, "mean_difference": -0.655, "mean_absolute_difference_as_percent_of_the_mean_size": 4.3, "mean_absolute_difference_in_changes_between_members_as_percent_of_their_mean_size": 9.8}, "r²SCAN-D4 against ωB97M-V": {"on_each_member's_sign": {"agree": 11, "disagree": 0}, "on_each_pair's_order": {"agree": 50, "disagree": 0, "too_close_to_tell": 5}, "mean_difference": 0.718, "mean_absolute_difference_as_percent_of_the_mean_size": 5.0, "mean_absolute_difference_in_changes_between_members_as_percent_of_their_mean_size": 14.3}, "PW6B95-D3(BJ) against ωB97M-V": {"on_each_member's_sign": {"agree": 9, "disagree": 0}, "on_each_pair's_order": {"agree": 32, "disagree": 0, "too_close_to_tell": 4}, "mean_difference": -0.533, "mean_absolute_difference_as_percent_of_the_mean_size": 3.8, "mean_absolute_difference_in_changes_between_members_as_percent_of_their_mean_size": 9.5}}}, {"quantity": "the enthalpy of the fastest path's highest saddle over the free reactants at 298 K, in kJ/mol", "methods_and_checks": ["Single points in def2-TZVPD in PySCF, on ωB97X-D3(BJ) structures (or in a few cases ωB97X-V's) that the learned potential OrbMol-v2 proposed, with harmonic thermal terms. Each is one reaction of free molecules in the gas, which was listed by rule, and the pair may react faster in another way. Against measurements on small molecules, ωB97M-V missed three of our five marks. Its reaction enthalpies are off by 7 kJ/mol on average (8%) in 27 cases with no transition metal, which passed, and by 20 (24%) in 14 with one, which missed. Its 16 rates of abstraction are off threefold on average, which passed. Its 12 other rates are off twentyfold, and their changes between like cases by 106%, which missed. The worst are its only two of transition metals: Ti(NMe2)4 with NH3 is ten million times too slow, for no known reason, and Fe(CO)4 with H2, which changes spin, 20,000 times too fast. Its 20 activation energies are off by 7 kJ/mol (42%), which missed. In that order CCSD(T), which lacks that Ti case, is off by 6%, 16%, elevenfold, eightfold and 21%. Four more cases have no calculated rate. Nearly all the rates are of silanes and germanes, and none is of Mo, W, Ru, Rh or Ir, nor of an exchange between centres, a silylation, an addition to an oxo or a transfer of O."], "members": [{"member": "Co(acac)2 + HCOOH → Co(HCOO)(acac) + Hacac (acac is acetylacetonate, C5H7O2) (Co(acac)2 as a quartet) (Co(HCOO)(acac) as a quartet)", "note": "Its own record has doubts.", "ωB97M-V": -11.2, "PW6B95-D3(BJ)": -7.7, "PBE0-D3(BJ)": -9.5, "r²SCAN-D4": -10.9}, {"member": "Cu(acac)2 + HCOOH → Cu(HCOO)(acac) + Hacac (acac is acetylacetonate, C5H7O2)", "note": "Its own record has doubts.", "ωB97M-V": -4.6, "PW6B95-D3(BJ)": -0.5, "PBE0-D3(BJ)": -2.7, "r²SCAN-D4": -5.5}, {"member": "Ir(acac)(CO)2 + HCOOH → Ir(HCOO)(CO)2 + Hacac (acac is acetylacetonate, C5H7O2)", "note": "Its own record has doubts.", "ωB97M-V": 28.0, "PW6B95-D3(BJ)": 35.6, "PBE0-D3(BJ)": 26.1, "r²SCAN-D4": 19.1}, {"member": "Ir(acac)(cod) + HCOOH → Ir(HCOO)(cod) + Hacac (acac is acetylacetonate, C5H7O2) (cod is 1,5-cyclooctadiene, C8H12)", "note": "Its own record has doubts.", "ωB97M-V": -5.0, "PW6B95-D3(BJ)": -2.0, "PBE0-D3(BJ)": -8.0, "r²SCAN-D4": -15.1}, {"member": "MoO2(acac)2 + HCOOH → MoO2(HCOO)(acac) + Hacac (acac is acetylacetonate, C5H7O2)", "note": "Its own record has doubts.", "ωB97M-V": -10.6, "PW6B95-D3(BJ)": -7.6, "PBE0-D3(BJ)": -15.0, "r²SCAN-D4": -19.5}, {"member": "Pt(acac)2 + HCOOH → Pt(HCOO)(acac) + Hacac (acac is acetylacetonate, C5H7O2)", "note": "Its own record has doubts.", "ωB97M-V": 35.2, "PW6B95-D3(BJ)": 44.5, "PBE0-D3(BJ)": 44.9, "r²SCAN-D4": 44.8}, {"member": "Rh(C2H4)2(acac) + HCOOH → Rh(C2H4)2(HCOO) + Hacac (acac is acetylacetonate, C5H7O2)", "ωB97M-V": -7.5, "PW6B95-D3(BJ)": -3.1, "PBE0-D3(BJ)": -9.5, "r²SCAN-D4": -16.9}, {"member": "Rh(acac)(cod) + HCOOH → Rh(HCOO)(cod) + Hacac (acac is acetylacetonate, C5H7O2) (cod is 1,5-cyclooctadiene, C8H12)", "note": "Its own record has doubts.", "ωB97M-V": -14.6, "PW6B95-D3(BJ)": -10.1, "PBE0-D3(BJ)": -16.4, "r²SCAN-D4": -23.1}], "agreement": {"margin": 4.0, "all methods": {"on_each_member's_sign": {"agree": 5, "disagree": 0, "too_close_to_tell": 3}, "on_each_pair's_order": {"agree": 19, "disagree": 2, "too_close_to_tell": 7}}, "PW6B95-D3(BJ) against ωB97M-V": {"on_each_member's_sign": {"agree": 5, "disagree": 0, "too_close_to_tell": 3}, "on_each_pair's_order": {"agree": 20, "disagree": 0, "too_close_to_tell": 8}, "mean_difference": 4.92, "mean_absolute_difference_as_percent_of_the_mean_size": 33.8, "mean_absolute_difference_in_changes_between_members_as_percent_of_their_mean_size": 12.5}, "PBE0-D3(BJ) against ωB97M-V": {"on_each_member's_sign": {"agree": 7, "disagree": 0, "too_close_to_tell": 1}, "on_each_pair's_order": {"agree": 19, "disagree": 0, "too_close_to_tell": 9}, "mean_difference": 0.025, "mean_absolute_difference_as_percent_of_the_mean_size": 22.6, "mean_absolute_difference_in_changes_between_members_as_percent_of_their_mean_size": 23.8}, "r²SCAN-D4 against ωB97M-V": {"on_each_member's_sign": {"agree": 8, "disagree": 0}, "on_each_pair's_order": {"agree": 19, "disagree": 1, "too_close_to_tell": 8}, "mean_difference": -4.6, "mean_absolute_difference_as_percent_of_the_mean_size": 48.5, "mean_absolute_difference_in_changes_between_members_as_percent_of_their_mean_size": 37.3}}}]}